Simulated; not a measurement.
{"property": "how strain changes a point defect's energies", "host": "bixbyite Y2O3", "formula": "Y2O3", "defect": "Hf on a site of Y paired with Si on a site of Y", "symbol": "Hf_Y–Si_Y", "method": "Plane-wave PAW DFT, in a supercell of 160 sites with one k-point away from Γ, Gaussian smearing of 0.01 eV and no symmetry, at 0 K and without vibrations, dispersion or spin–orbit coupling. Each charge starts from its own lowest site, structure and spin, which a search of many sites, rebonded shapes and random moves had found in r²SCAN and HSE06, without strain and with an older build. HSE06 relaxed the atoms to 0.005 eV/Å without strain, and to 0.01 at each strain of the series. DD-r²SCAN and r²SCAN each moved the atoms again, without strain. Each method has its own lattice and elastic constants, and its cutoff's middle is 510 eV in HSE06, 570 eV in DD-r²SCAN and 570 eV in r²SCAN. DD-r²SCAN is a dielectric-dependent global hybrid on r²SCAN, whose 26.7% of exact exchange is the inverse of r²SCAN's optical permittivity. Each relaxed cell was searched for lower electronic states, with an open shell's net spin held. A strained one starts from the unstrained structure and magnetic order, so another form may come lower under strain. Dipoles come from the stress less the perfect supercell's, averaged over the defect's own symmetry. Charged formation energies have Kumagai and Oba's correction, with r²SCAN's static permittivity and its slope in the strain. Their dipoles take the band edge's own slope, in place of the program's estimated offset.", "known_error": "Against measurements, and as a share of their mean size, HSE06 missed the volumes of 12 dopants in Si, Ge, GaAs and diamond by 20% on average, the pressure shifts of 16 levels in Si, Ge, GaAs and InP by 19%, and the traceless dipoles of 6 defects in Si and diamond by 26%, with every clear sign right. Most of those levels' shifts are largely the band's own. No other host was checked, and so no oxide or nitride.", "definitions": "Strain and stress are positive in tension. The conventional cell's a lies along x and its b in the plane of x and y, and tensors are listed as xx, yy, zz, yz, xz and xy. The elastic dipole is minus the formation energy's slope in the strain, with the atoms' chemical potentials fixed. The relaxation volume is that energy's slope in the pressure, where 1 Å³ is 6.24 meV/GPa. It's the crystal's change of volume at a fixed number of sites. An atom's listed neighbours are only its nearest, and may leave out bonds that are over about a tenth longer. A charged defect's values depend on where its electrons go, and have the Fermi level tied to the valence band's top unless they name the conduction band. Where a strain splits either edge, dipoles and slopes take its mean, while the series takes the highest valence state and the lowest conduction one. Under biaxial strain the crystal is a film on the named plane with a free face, and under uniaxial stress a bar along the named direction with free sides, both by linear elasticity. Slopes are for the printed orientation under each equivalent plane or direction. The series takes at each sign the one that lowers the energy most, as if the defect could turn. Each charge is oriented and turned by itself, so the difference of two charges' printed slopes needn't be a level's. The values hold only for the printed form and its copies under the host's symmetry. Any form on an unlike site or along an unlike bond wasn't strained, though it can lie close in energy and have slopes of the other sign.", "notes": ["At the charge +2: In the search this pair lay above its separated parts at every Fermi level, so it isn't bound, and would last only while they can't move.", "By the search it can also take the charge -2 and +3, at which it wasn't strained.", "All the methods share a supercell and k-point that needn't have the host's symmetry. Where an unpaired electron has nearly equal orbitals to choose from, that can pick one or turn the dipole."], "host_crystal": {"space_group": "Ia-3", "a_b_c_Å": {"HSE06": [10.587, 10.587, 10.587], "DD-r²SCAN": [10.566, 10.566, 10.566], "r²SCAN": [10.609, 10.609, 10.609]}, "volume_per_atom_Å3": {"HSE06": 14.83, "DD-r²SCAN": 14.75, "r²SCAN": 14.93}, "bulk_modulus_GPa": {"HSE06": 149, "DD-r²SCAN": 156, "r²SCAN": 149}, "elastic_constants_in_HSE06_GPa": {"C11": 226, "C12": 110, "C44": 76}, "band_gap_eV": {"HSE06": 5.69, "DD-r²SCAN": 6.87, "r²SCAN": 4.67}, "gap_under_pressure_meV_per_GPa": {"HSE06": 28.9, "DD-r²SCAN": 29.2, "r²SCAN": 27.2}, "dipole_to_add_per_unit_charge_for_the_conduction_band_in_HSE06_eV": [4.3, 4.3, 4.3, 0.0, 0.0, 0.0]}, "states": [{"charge": 2, "net_spin_μB": 0, "structure_in_HSE06": {"point_group_within_0.1_Å": "1", "in_words": "One Hf has 5 O at 2.00 to 2.19 Å and 1 O at 2.40 Å, and lies on a site of Y, which in the perfect crystal has 6 neighbours at a mean 2.28 Å. One Si has 4 O at 1.68 to 1.70 Å, and lies 0.33 Å from a site of Y, which in the perfect crystal has 6 neighbours at a mean 2.28 Å. The host's other largest moves are O by 0.75 Å, O by 0.72 Å, O by 0.48 Å and O by 0.44 Å.", "nearest_atoms_Å": ["Hf -0.03 -1.33 1.16", "Si 0.03 1.33 -1.16", "O 1.09 2.27 -2.06", "O -0.81 2.39 -0.16", "O -0.84 0.28 -2.15", "O 1.03 0.32 -0.23", "O -1.61 -0.21 0.67", "O -1.00 -2.30 2.67", "O 1.11 -0.32 2.59", "O 1.54 -2.52 0.40", "O -1.16 -2.73 -0.10", "O -1.77 2.90 -2.95"]}, "Bader_charges_and_volumes_in_HSE06": "Hf +2.71 e and 10.7 Å³; Si +3.26 e and 3.1 Å³; the perfect host's O -1.49 e and 16.2 Å³; the perfect host's Y +2.23 e and 12.8 Å³", "elastic_dipole_eV": {"HSE06": [-20.1, -16.5, -16.3, -2.4, 0.4, -1.5], "DD-r²SCAN": [-21.7, -18.1, -18.1, -2.6, 0.4, -1.5], "r²SCAN": [-20.7, -17.1, -17.2, -2.6, 0.4, -1.4]}, "relaxation_volume_Å3": {"HSE06": -18.9, "DD-r²SCAN": -19.8, "r²SCAN": -19.7}, "relaxation_volume_with_the_Fermi_level_at_the_conduction_band_Å3": {"HSE06": -9.7, "DD-r²SCAN": -10.5, "r²SCAN": -11.0}, "slopes_of_the_formation_energy": {"meV_per_%_of_biaxial_strain": {"(0 0 1)": {"HSE06": 205, "DD-r²SCAN": 218, "r²SCAN": 205}, "(0 1 0)": {"HSE06": 203, "DD-r²SCAN": 217, "r²SCAN": 207}, "(1 0 0)": {"HSE06": 132, "DD-r²SCAN": 145, "r²SCAN": 135}}, "meV_per_%_of_strain_under_uniaxial_stress": {"[1 1 0]": {"HSE06": 101, "DD-r²SCAN": 106, "r²SCAN": 100}, "[1 -1 0]": {"HSE06": 64, "DD-r²SCAN": 70, "r²SCAN": 65}, "[1 0 -1]": {"HSE06": 86, "DD-r²SCAN": 93, "r²SCAN": 88}, "[1 0 1]": {"HSE06": 77, "DD-r²SCAN": 83, "r²SCAN": 79}, "[0 1 -1]": {"HSE06": 24, "DD-r²SCAN": 27, "r²SCAN": 23}, "[0 1 1]": {"HSE06": 81, "DD-r²SCAN": 90, "r²SCAN": 85}}}}, {"charge": 0, "net_spin_μB": 0, "structure_in_HSE06": {"point_group_within_0.1_Å": "1", "in_words": "One Si lies between the sites, with 3 O at 1.70 to 1.71 Å. One Hf has 6 O at 2.03 to 2.23 Å, and lies on a site of Y, which in the perfect crystal has 6 neighbours at a mean 2.28 Å. A site of Y, which in the perfect crystal has 6 neighbours at a mean 2.28 Å, is empty, with 3 O at 1.76 to 1.97 Å and 3 O at 2.64 to 2.74 Å from its middle. The host's other largest moves are O by 0.51 Å, O by 0.42 Å, O by 0.42 Å and O by 0.41 Å.", "nearest_atoms_Å": ["Si 0.57 -1.34 -1.40", "Hf -0.49 1.99 1.84", "O 0.96 0.25 -1.85", "O -1.07 -1.54 -1.80", "O 1.18 -1.73 0.14", "O 1.20 1.17 1.07", "O -1.82 0.98 0.67", "O -1.11 0.52 3.22", "O -1.14 3.58 0.56", "O 1.07 3.16 2.89", "O -1.67 3.23 3.27", "O -1.60 -2.36 1.06"]}, "Bader_charges_and_volumes_in_HSE06": "Si +1.91 e and 10.3 Å³; Hf +2.72 e and 10.6 Å³", "elastic_dipole_eV": {"HSE06": [-12.6, -6.5, -7.6, 4.4, -6.3, -4.4], "DD-r²SCAN": [-13.9, -7.5, -8.7, 4.6, -6.6, -4.7], "r²SCAN": [-13.3, -7.2, -8.3, 4.3, -6.1, -4.4]}, "relaxation_volume_Å3": {"HSE06": -9.6, "DD-r²SCAN": -10.3, "r²SCAN": -10.3}, "slopes_of_the_formation_energy": {"meV_per_%_of_biaxial_strain": {"(0 0 1)": {"HSE06": 117, "DD-r²SCAN": 127, "r²SCAN": 121}, "(0 1 0)": {"HSE06": 139, "DD-r²SCAN": 151, "r²SCAN": 143}, "(1 0 0)": {"HSE06": 18, "DD-r²SCAN": 24, "r²SCAN": 21}}, "meV_per_%_of_strain_under_uniaxial_stress": {"[1 1 0]": {"HSE06": 100, "DD-r²SCAN": 108, "r²SCAN": 102}, "[1 -1 0]": {"HSE06": -6, "DD-r²SCAN": -5, "r²SCAN": -4}, "[1 0 -1]": {"HSE06": -20, "DD-r²SCAN": -18, "r²SCAN": -16}, "[1 0 1]": {"HSE06": 132, "DD-r²SCAN": 140, "r²SCAN": 131}, "[0 1 -1]": {"HSE06": 60, "DD-r²SCAN": 64, "r²SCAN": 60}, "[0 1 1]": {"HSE06": -46, "DD-r²SCAN": -45, "r²SCAN": -43}}}}, {"charge": -1, "net_spin_μB": 1, "structure_in_HSE06": {"point_group_within_0.04_Å": "1", "in_words": "One Hf has 6 O at 1.96 to 2.22 Å, and lies on a site of Y, which in the perfect crystal has 6 neighbours at a mean 2.28 Å. One Si lies between the sites, with 2 O at 1.71 to 1.73 Å. A site of Y, which in the perfect crystal has 6 neighbours at a mean 2.28 Å, is empty, with 2 O at 2.08 to 2.18 Å, 3 O at 2.61 to 2.64 Å and 1 O at 2.94 Å from its middle. The host's other largest moves are O by 0.74 Å, O by 0.38 Å, O by 0.35 Å and O by 0.32 Å. The largest moments, in μB, are 0.48 on Si.", "nearest_atoms_Å": ["Hf -1.88 -1.65 0.18", "Si 1.39 0.64 -0.34", "O 2.13 2.14 -0.71", "O 2.05 0.04 1.13", "O -0.75 -1.18 -1.36", "O -1.08 -0.48 1.66", "O -3.21 -0.25 -0.71", "O -0.53 -3.09 1.09", "O -3.30 -2.66 1.50", "O -2.89 -3.03 -1.24", "O -0.53 2.86 1.70", "O -0.95 2.44 -1.53"]}, "Bader_charges_and_volumes_in_HSE06": "Hf +2.71 e and 10.4 Å³; Si +1.11 e and 19.0 Å³", "elastic_dipole_eV": {"HSE06": [3.5, -0.9, -4.5, 5.3, -3.2, 1.4], "DD-r²SCAN": [2.9, -1.5, -5.3, 5.7, -3.2, 1.6], "r²SCAN": [2.6, -1.5, -5.3, 5.4, -3.1, 1.6]}, "relaxation_volume_Å3": {"HSE06": -0.7, "DD-r²SCAN": -1.4, "r²SCAN": -1.5}, "relaxation_volume_with_the_Fermi_level_at_the_conduction_band_Å3": {"HSE06": -5.4, "DD-r²SCAN": -6.0, "r²SCAN": -5.9}, "slopes_of_the_formation_energy": {"meV_per_%_of_biaxial_strain": {"(0 0 1)": {"HSE06": -70, "DD-r²SCAN": -67, "r²SCAN": -64}, "(0 1 0)": {"HSE06": 2, "DD-r²SCAN": 9, "r²SCAN": 11}, "(1 0 0)": {"HSE06": 89, "DD-r²SCAN": 98, "r²SCAN": 95}}, "meV_per_%_of_strain_under_uniaxial_stress": {"[1 1 0]": {"HSE06": -44, "DD-r²SCAN": -46, "r²SCAN": -45}, "[1 -1 0]": {"HSE06": -12, "DD-r²SCAN": -9, "r²SCAN": -7}, "[1 0 -1]": {"HSE06": -37, "DD-r²SCAN": -34, "r²SCAN": -33}, "[1 0 1]": {"HSE06": 38, "DD-r²SCAN": 42, "r²SCAN": 42}, "[0 1 -1]": {"HSE06": 100, "DD-r²SCAN": 108, "r²SCAN": 103}, "[0 1 1]": {"HSE06": -28, "DD-r²SCAN": -28, "r²SCAN": -26}}}}], "levels": [{"transition": "(+2/0)", "notes": ["These charges' lowest forms are different centres, on unlike sites, along unlike axes or with their parts exchanged. So this level and its shifts hold only if the defect can move from one to the other."], "above_the_valence_band_eV": {"HSE06": 4.36, "DD-r²SCAN": 5.16, "r²SCAN": 3.6}, "growth_of_its_distance_from_the_valence_band_meV_per_GPa": {"HSE06": 29, "DD-r²SCAN": 30, "r²SCAN": 29}, "growth_of_its_distance_from_the_conduction_band_meV_per_GPa": {"HSE06": 0, "DD-r²SCAN": -1, "r²SCAN": -2}}, {"transition": "(0/-1)", "notes": ["These charges' lowest forms are different centres, on unlike sites, along unlike axes or with their parts exchanged. So this level and its shifts hold only if the defect can move from one to the other."], "above_the_valence_band_eV": {"HSE06": 5.11, "DD-r²SCAN": 5.85, "r²SCAN": 4.26}, "growth_of_its_distance_from_the_valence_band_meV_per_GPa": {"HSE06": 55, "DD-r²SCAN": 56, "r²SCAN": 55}, "growth_of_its_distance_from_the_conduction_band_meV_per_GPa": {"HSE06": -27, "DD-r²SCAN": -27, "r²SCAN": -28}}], "agreement_of_the_methods": "Each of the defect's volumes and slopes has 3 methods. Of the 34 that aren't close to zero, they agree on every sign, and their range is a median 8% of the largest size. They agree on the order of the charges' volumes.", "series_in_HSE06": {"hydrostatic_pressure": {"volume_change_%": [-1.5, 0.0, 1.5], "pressure_GPa": [2.31, 0.0, -2.16], "band_gap_eV": [5.75, 5.685, 5.621], "charge_+2": {"change_in_formation_energy_meV": [-270, 0, 250], "the_same_at_the_conduction_band_meV": [-140, 0, 121], "mean_distance_from_Hf_to_its_5_nearest_O_Å": [2.08, 2.087, 2.094], "mean_distance_from_Si_to_its_4_nearest_O_Å": [1.683, 1.685, 1.687]}, "charge_0": {"change_in_formation_energy_meV": [-140, 0, 128], "mean_distance_from_Si_to_its_3_nearest_O_Å": [1.697, 1.701, 1.705], "mean_distance_from_Hf_to_its_6_nearest_O_Å": [2.121, 2.129, 2.137]}, "charge_-1": {"change_in_formation_energy_meV": [-16, 0, 6], "mean_distance_from_Hf_to_its_5_nearest_O_Å": [2.09, 2.098, 2.106], "mean_distance_from_Si_to_its_2_nearest_O_Å": [1.712, 1.715, 1.717]}, "(+2/0)_between_different_centres_above_the_valence_band_eV": [4.424, 4.359, 4.298], "(0/-1)_between_different_centres_above_the_valence_band_eV": [5.23, 5.106, 4.984]}, "biaxial_strain_on_(0 0 1)_unless_another_is_named": {"strain_%": [-2.0, -1.0, 0.0, 1.0, 2.0], "stress_GPa": [-4.82, -2.34, 0.0, 2.22, 4.31], "volume_change_per_unit_strain": 1.02, "band_gap_eV": [5.732, 5.714, 5.685, 5.617, 5.537], "rise_of_the_valence_top_beyond_its_mean_slope_meV": [33, 13, 0, 23, 56], "charge_+2": {"plane": ["(0 0 1)", "(0 0 1)", null, "(1 0 0)", "(1 0 0)"], "change_in_formation_energy_meV": [-386, -186, 0, 161, 320], "the_same_at_the_conduction_band_meV": [-293, -129, 0, 24, 23], "mean_distance_from_Hf_to_its_5_nearest_O_Å": [2.077, 2.082, 2.087, 2.089, 2.091], "mean_distance_from_Si_to_its_4_nearest_O_Å": [1.68, 1.683, 1.685, 1.686, 1.686]}, "charge_0": {"plane": ["(0 1 0)", "(0 1 0)", null, "(1 0 0)", "(1 0 0)"], "change_in_formation_energy_meV": [-296, -143, 0, 15, 26], "mean_distance_from_Si_to_its_3_nearest_O_Å": [1.695, 1.698, 1.701, 1.703, 1.705], "mean_distance_from_Hf_to_its_6_nearest_O_Å": [2.116, 2.122, 2.129, 2.132, 2.135]}, "charge_-1": {"plane": ["(1 0 0)", "(1 0 0)", null, "(0 0 1)", "(0 0 1)"], "change_in_formation_energy_meV": [-224, -106, 0, -96, -212], "mean_distance_from_Hf_to_its_5_nearest_O_Å": [2.085, 2.092, 2.098, 2.1, 2.102], "mean_distance_from_Si_to_its_2_nearest_O_Å": [1.705, 1.71, 1.715, 1.715, 1.715]}, "(+2/0)_between_different_centres_above_the_valence_band_eV": [4.404, 4.381, 4.359, 4.286, 4.212], "(0/-1)_between_different_centres_above_the_valence_band_eV": [5.178, 5.143, 5.106, 4.994, 4.868]}, "uniaxial_stress_along_[1 1 0]_unless_another_is_named": {"strain_%": [-1.0, 0.0, 1.0], "stress_GPa": [-1.86, 0.0, 1.8], "volume_change_per_unit_strain": 0.41, "band_gap_eV": [5.696, 5.685, 5.658], "rise_of_the_valence_top_beyond_its_mean_slope_meV": [5, 0, 8], "charge_+2": {"direction": ["[1 1 0]", null, "[0 1 -1]"], "change_in_formation_energy_meV": [-94, 0, 33], "the_same_at_the_conduction_band_meV": [-73, 0, -22], "mean_distance_from_Hf_to_its_5_nearest_O_Å": [2.086, 2.087, 2.085], "mean_distance_from_Si_to_its_4_nearest_O_Å": [1.684, 1.685, 1.686]}, "charge_0": {"direction": ["[1 0 1]", null, "[0 1 1]"], "change_in_formation_energy_meV": [-134, 0, -48], "mean_distance_from_Si_to_its_3_nearest_O_Å": [1.698, 1.701, 1.701], "mean_distance_from_Hf_to_its_6_nearest_O_Å": [2.126, 2.129, 2.13]}, "charge_-1": {"direction": ["[0 1 -1]", null, "[1 1 0]"], "change_in_formation_energy_meV": [-107, 0, -54], "mean_distance_from_Hf_to_its_5_nearest_O_Å": [2.094, 2.098, 2.098], "mean_distance_from_Si_to_its_2_nearest_O_Å": [1.711, 1.715, 1.716]}, "(+2/0)_between_different_centres_above_the_valence_band_eV": [4.339, 4.359, 4.319], "(0/-1)_between_different_centres_above_the_valence_band_eV": [5.133, 5.106, 5.1]}}, "run_times": ["HSE06 relaxation and search for lower states of the perfect supercell, in the DFT code (160 atoms): 39 s on one H200.", "HSE06 relaxation and search for lower states, in the DFT code, 3 runs (160 atoms): 40 to 46 s each on one H100.", "HSE06 relaxations and searches for lower states under strain of the perfect supercell, in the DFT code, 6 runs (160 atoms): 62 to 134 s each on one H200.", "HSE06 relaxations and searches for lower states under strain of the perfect supercell, in the DFT code, 2 runs (160 atoms): 76 to 123 s each on one H100.", "HSE06 relaxations and searches for lower states under strain, in the DFT code, 3 runs (160 atoms): 283 to 297 s each on one H100.", "DD-r²SCAN relaxation and search for lower states of the perfect supercell, in the DFT code (160 atoms): 51 s on one H200.", "DD-r²SCAN relaxation and search for lower states, in the DFT code, 3 runs (160 atoms): 59 to 73 s each on one H100.", "r²SCAN relaxation and search for lower states of the perfect supercell, in the DFT code (160 atoms): 117 s on 16 vCPUs (AMD EPYC).", "r²SCAN relaxation and search for lower states, in the DFT code, 3 runs (160 atoms): 313 to 548 s each on 16 vCPUs (AMD EPYC 9755, Intel Xeon 6975P-C)."]}